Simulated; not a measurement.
{"material": "R-3m Ti₈C₅(0001) on P-3m1 GeSb₄Te₇(0001)", "family": "metals on semiconductors and insulators", "design": {"substrate": "GeSb4Te7", "film": "Ti8C5", "fit": 1}, "method": "Our DFT code. r²SCAN+rVV10 with PAW at 480 eV and a dipole correction, on two stoichiometric slabs that meet at one interface, in vacuum. A metal's slab is about 12 Å thick, and another's about 18 to 22 Å, or less in the densest crystals. The learned potential PET-MAD, with D3, thins the strained film, relaxes each slab's far face, and searches the placings of a few stored endings. It moves a magnetic metal, and some other magnets, only as a whole, and those thin as a usual metal does. For up to three pairs of endings, DFT then relaxes up to 6 Å on each side of the interface, with the rest of the film rigid, and the same atoms of each slab alone. The values are those of the pair with the highest work of separation less the cost of its two cuts, which is the potential's less what the bare slabs gain in DFT. Band edges are the unstrained bulk crystals' in HSE06, plus spin–orbit shifts from r²SCAN in VASP where an element is as heavy as Cu (in a magnet, only with Se, Br, Te or I). They are lined up by the atoms' potentials in each slab's middle, and followed to the interface along any field there. Where a metal's carriers enter r²SCAN's own bands, they are read just behind the relaxed atoms. The crystals were relaxed once beforehand in VASP's r²SCAN+rVV10, and PET-MAD ranked their faces.", "check_against_measurements": {"summary": "The barriers were compared with published measurements on 249 pairs, whatever face was measured and with a pair's two barriers related by its measured gap, and were 0.45 eV off for electrons and 0.53 for holes (root mean square), with the largest misses on wide gaps. Their differences between two substrates under one metal beat predicting none, though for electrons only narrowly without the gaps of over 5 eV, but those between two metals on one substrate didn't: they were 0.44 eV off against 0.38, though 70% of those measured at 0.2 eV or more had the right sign. The works were compared with those of 62 pairs, mostly from liquid drops on ceramics or glass and then raised by 28% (the median by which the solid metals' calculated surface energies exceed their liquids' measured surface tensions), and were 0.76 J/m² too high on average, most of all on nitrides, SiC and diamond, and their differences were worse than predicting none (1.04 against 0.54 J/m²). The dipole is unchecked. Where two metals' barriers were calculated to differ by 0.65 eV or more, the measured difference was typically a third of that, so a ranking of metals is the calculation's, and may not hold in real contacts. The 25 electron barriers that were calculated at 0.6 eV or less, with 1.5 eV or more for holes, were 0.5 eV too low on average. About a fifth of the library was added after this comparison: most of its magnets, ordered alloys and semimetals, every crystal of over 24 atoms, and those with Pr, Nd or a noble gas. Eleven electron barriers with those metals, seven of them Cr's, were then 0.77 eV off, or 0.43 without Cr on BN, which was 2.2 eV too low. Three more were stopped unfinished.", "properties": {"electron barrier": {"bar": "missed, with an error in a change of substrate of 0.63 eV, against a bar of 0.40 and 1.31 for predicting no change", "least_change_taken_as_resolved": "0.65 eV"}, "hole barrier": {"bar": "missed, with an error in a change of substrate of 0.80 eV, against a bar of 0.40 and 1.71 for predicting no change", "least_change_taken_as_resolved": "0.8 eV"}}, "failed": {"a barrier's change between two metals on one substrate": "an error of 0.44 eV, against a bar of 0.40 and 0.38 for predicting no change", "work of separation": "an error in a change of 1.04 J/m², against a bar of 0.45 and 0.54 for predicting no change"}}, "known_limit": "Against measurements of liquid metals on crystals with a gap, this method's works of separation did worse than predicting no change. They are those of ideal, clean faces, and can be many times the measured ones, above all on diamond, SiC and nitrides.", "no_result": "The electrons did not reach self-consistency.", "run_times": ["r²SCAN+rVV10 potentials and edges of a bulk crystal in our DFT code (12 atoms): 17 s on 16 vCPUs (AMD EPYC).", "HSE06 band edges of a bulk crystal in our DFT code (12 atoms): 36 s on 16 vCPUs (AMD EPYC).", "a step, with no result: 393 s on 16 vCPUs (AMD EPYC).", "structure search with the learned potential PET-MAD and D3 (264 atoms): 403 s on 16 vCPUs (Intel Xeon)."]}